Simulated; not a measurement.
{"material": "P6₄22 TaSi₂(10-11) on I4/m Ga₂Te₅(100)", "family": "metals on semiconductors and insulators", "design": {"substrate": "Ga2Te5", "film": "TaSi2", "fit": 1}, "method": "One abrupt interface between two stoichiometric slabs in vacuum, at 0 K, with the film strained to the substrate. Indices are on the axes of each space group's standard setting. Each crystal was relaxed beforehand in r²SCAN+rVV10 in VASP. The learned potential PET-MAD ranked its faces and endings, and with D3 chose the arrangement, and but for magnetic metals and some other magnets set the film's thinning and inner displacements and each slab's far face, which DFT holds as they are. r²SCAN+rVV10 in our DFT code (PAW, 480 eV, dipole correction) relaxed up to 6 Å on each side of the interface, and the same atoms of each slab alone, for up to three pairs of endings. The values are those of the pair with the highest work of separation less the cost of its two cuts, which is the potential's less what the bare slabs gain in DFT. Band edges are those of the unstrained bulk crystals in HSE06, plus any spin–orbit shift from r²SCAN in VASP, lined up by the atoms' potentials in each slab's middle, and followed to the interface along any field there.", "check_against_measurements": {"summary": "The barriers were compared with published measurements on 249 pairs, whatever face was measured and with a pair's two barriers related by its measured gap, and were 0.45 eV off for electrons and 0.53 for holes (root mean square), with the largest misses on wide gaps. Their differences between two substrates under one metal beat predicting none, though for electrons only narrowly without the gaps of over 5 eV, but those between two metals on one substrate didn't: they were 0.44 eV off against 0.38, though 70% of those measured at 0.2 eV or more had the right sign. The works were compared with those of 62 pairs, mostly from liquid drops on ceramics or glass and then raised by 28% (the median by which the solid metals' calculated surface energies exceed their liquids' measured surface tensions), and were 0.76 J/m² too high on average, most of all on nitrides, SiC and diamond, and their differences were worse than predicting none (1.04 against 0.54 J/m²). The dipole is unchecked. Where two metals' barriers were calculated to differ by 0.65 eV or more, the measured difference was typically a third of that, so a ranking of metals is the calculation's, and may not hold in real contacts. The 25 electron barriers that were calculated at 0.6 eV or less, with 1.5 eV or more for holes, were 0.5 eV too low on average. About a fifth of the library was added after this comparison: most of its magnets, ordered alloys and semimetals, every crystal of over 24 atoms, and those with Pr, Nd or a noble gas. Eleven electron barriers with those metals, seven of them Cr's, were then 0.77 eV off, or 0.43 without Cr on BN, which was 2.2 eV too low. Three more were stopped unfinished.", "properties": {"electron barrier": {"bar": "missed, with an error in a change of substrate of 0.63 eV, against a bar of 0.40 and 1.31 for predicting no change", "least_change_taken_as_resolved": "0.65 eV"}, "hole barrier": {"bar": "missed, with an error in a change of substrate of 0.80 eV, against a bar of 0.40 and 1.71 for predicting no change", "least_change_taken_as_resolved": "0.8 eV"}}, "failed": {"a barrier's change between two metals on one substrate": "an error of 0.44 eV, against a bar of 0.40 and 0.38 for predicting no change", "work of separation": "an error in a change of 1.04 J/m², against a bar of 0.45 and 0.54 for predicting no change"}}, "known_limit": "Against measurements of liquid metals on crystals with a gap, this method's works of separation did worse than predicting no change. They are those of ideal, clean faces, and can be many times the measured ones, above all on diamond, SiC and nitrides.", "warnings": ["Nothing tests how far the two crystals would react in time, or whether this interface could be grown. Other faces, endings or oxygen contents can give very different values."], "caution": "Some of these results are doubtful; see the notes after them.", "substrate": {"formula": "Ga2Te5", "space_group": "I4/m", "lattice_lengths_A": [8.016, 8.016, 6.861], "face": "(100)", "cells_in_the_ending": 1, "outer_planes_before_relaxing": "Te₂, Ga₂Te at 1.5 Å, Te₂ at 2.9 Å", "on_the_relaxed_bare_face": "each element's outermost atom lies at a depth of 0.0 Å for Te and 1.4 Å for Ga", "hse06_gap_eV": 1.5, "r2scan_rvv10_gap_without_spin_orbit_coupling_eV": 1.18, "spin_orbit_coupling_included": true, "bare_ionisation_energy_eV": 5.9, "bare_electron_affinity_eV": 4.41}, "film": {"formula": "TaSi2", "space_group": "P6_422", "lattice_lengths_A": [4.767, 4.767, 6.553], "face": "(10-11)", "cells_in_the_ending": 1, "outer_planes_before_relaxing": "Si, TaSi at 0.5 Å, Ta at 1.1 Å, TaSi at 1.7 Å", "on_the_relaxed_bare_face": "each element's outermost atom lies at a depth of 0.0 Å for Si and 0.6 Å for Ta", "note": "The lattice lengths are the unstrained crystal's, and the bare levels the strained film's.", "bare_work_function_eV": 4.64}, "fit": "3 cells of TaSi₂(10-11) on 2 of Ga₂Te₅(100), with [1-10-1] along [01-1], in 110.0 Å² and 192 atoms; the film is strained by +3.5% and −4.0% in the plane and +0.0% along its normal", "values": {"electron_barrier_eV": 0.9, "hole_barrier_eV": 0.59, "work_of_separation_J_per_m2": 1.25, "shortest_distance_across_A": 2.61, "interface_dipole_eV": -0.68}, "standard_errors": {}, "definitions": {"electron_barrier_eV": "The substrate's conduction edge less the Fermi level.", "hole_barrier_eV": "The Fermi level less the substrate's valence edge.", "work_of_separation_J_per_m2": "The energy to part the interface into two relaxed slabs, with the film still strained.", "shortest_distance_across_A": "The shortest distance between an atom of the substrate and one of the film.", "interface_dipole_eV": "How far joining raises the film's levels against the substrate's, from where a common vacuum level puts them."}, "search": ["the learned potential PET-MAD, with D3's dispersion, relaxed 48 placings of 3 pairs of endings, and has a work of separation of 1.38 J/m² for this one", "Ga₂Te₅ ends, before relaxing and in one cell of its face, in Te₂, Ga₂Te at 1.5 Å, Te₂ at 2.9 Å", "TaSi₂ ends, before relaxing and in one cell of its face, in Si, TaSi at 0.5 Å, Ta at 1.1 Å, TaSi at 1.7 Å", "TaSi₂ is chiral, and the search may have laid it in either hand"], "other_endings": ["in the same DFT with TaSi₂ ending in Si, Si at 0.7 Å, TaSi at 1.2 Å, Ta at 1.8 Å (the cut goes through a plane of Si₂, and leaves it partly filled, with Si), which ranks 0.31 J/m² behind: electron barrier 0.89 eV, hole barrier 0.61 eV, dipole −0.56 eV and work of separation 0.83 J/m², with a bare work function of 4.73 eV for TaSi₂ and Si–Ga nearest across (its joined cell's furthest atom, of Te, moved 1.68 Å; less sure, for a rearranged joined cell and the start of a reaction or of mixing)", "in the same DFT with TaSi₂ ending in Si₂, Si at 0.7 Å, TaSi at 1.2 Å, Ta at 1.8 Å, which ranks 0.41 J/m² behind: electron barrier 0.88 eV, hole barrier 0.62 eV, dipole −0.25 eV and work of separation 0.83 J/m², with a bare work function of 5.04 eV for TaSi₂ and Si–Te nearest across (its joined cell's furthest atom, of Te, moved 1.59 Å; less sure, for a rearranged joined cell)"], "bonding": "shortest distance across 2.61 Å (Si–Te, the film's atom first); contacts within 1.17 times their covalent radii and 0.7 Å of both atoms' shortest: Si–Te 3.6 per nm² at 2.61–2.90 Å, Ta–Te 8.2 per nm² at 2.70–3.01 Å", "structure": {"cell_A": [[6.861, 8.016, 0.0], [-6.861, 8.016, 0.0], [0.0, 0.0, 51.2]], "symbols": "Te Te Ga Ga Te Te Te Te Te Ga Ga Te Te Te Te Te Ga Ga Te Te Te Te Te Ga Ga Te Te Te Te Te Ga Ga Te Te Te Te Te Ga Ga Te Te Te Te Te Ga Ga Te Te Te Te Te Ga Ga Te Te Te Te Te Ga Ga Te Te Te Te Te Ga Ga Te Te Te Te Te Ga Ga Te Te Te Te Te Ga Ga Te Te Te Si Si Si Si Ta Ta Ta Si Si Si Si Si Si Ta Ta Ta Si Si Si Si Si Si Ta Ta Ta Si Si Si Si Si Si Ta Ta Ta Si Si Si Si Si Si Ta Ta Ta Si Si Si Si Si Si Ta Ta Ta Si Si Si Si Si Si Ta Ta Ta Si Si Si Si Si Si Ta Ta Ta Si Si Si Si Si Si Ta Ta Ta Si Si Si Si Si Si Ta Ta Ta Si Si Si Si Si Si Ta Ta Ta Si Si Si Si Si Si Ta Ta Ta Si Si", "substrate_atoms": 84, "positions_from_the_learned_potential_A": [[-3.43, 9.3, 6.81], [-0.0, 6.47, 6.73], [-5.19, 7.83, 8.14], [-1.67, 7.83, 8.14], [-3.43, 11.84, 8.42], [-0.0, 9.4, 9.52], [3.43, 6.61, 9.74], [-0.0, 5.33, 10.69], [-3.43, 10.47, 10.83], [-1.72, 12.02, 12.17], [1.72, 4.01, 12.17], [0.0, 0.0, 12.17], [3.43, 5.49, 13.54], [-0.0, 2.64, 13.66], [-3.43, 9.38, 14.7], [-0.0, 6.53, 14.82], [-5.15, 8.02, 16.18], [-1.72, 8.02, 16.18], [3.43, 4.01, 16.18], [-0.0, 1.48, 17.55], [3.43, 6.65, 17.67], [0.0, 5.37, 18.71], [-3.43, 10.54, 18.83], [-1.72, 12.02, 20.19], [1.72, 4.01, 20.19], [0.0, 0.0, 20.19], [3.43, 5.49, 21.55], [0.0, 2.64, 21.68], [-3.43, 9.38, 22.71], [-0.0, 6.53, 22.84], [-5.15, 8.02, 24.2], [-1.72, 8.02, 24.2], [3.43, 4.01, 24.2], [0.0, 1.32, 25.65], [3.43, 6.66, 25.7], [0.12, 5.49, 26.62], [-3.43, 10.3, 26.87], [-1.65, 11.78, 28.11], [1.63, 3.88, 27.91], [-0.36, 15.28, 29.3], [3.31, 4.87, 29.72], [-0.34, 2.81, 29.64], [3.43, 9.3, 6.81], [-0.0, 14.49, 6.73], [1.67, 7.83, 8.14], [5.19, 7.83, 8.14], [3.43, 11.84, 8.42], [-0.0, 1.38, 9.52], [-3.43, 6.61, 9.74], [-0.0, 13.35, 10.69], [3.43, 10.47, 10.83], [-1.72, 4.01, 12.17], [1.72, 12.02, 12.17], [0.0, 8.02, 12.17], [-3.43, 5.49, 13.54], [-0.0, 10.66, 13.66], [3.43, 9.38, 14.7], [-0.0, 14.55, 14.82], [1.72, 8.02, 16.18], [5.15, 8.02, 16.18], [3.43, 12.02, 16.18], [0.0, 9.5, 17.55], [-3.43, 6.65, 17.67], [0.0, 13.39, 18.71], [3.43, 10.54, 18.83], [-1.72, 4.01, 20.19], [1.72, 12.02, 20.19], [0.0, 8.02, 20.19], [-3.43, 5.49, 21.55], [-0.0, 10.66, 21.68], [3.43, 9.38, 22.71], [-0.0, 14.55, 22.84], [1.72, 8.02, 24.2], [5.15, 8.02, 24.2], [-3.43, 4.01, 24.2], [-0.01, 9.41, 25.6], [-3.43, 6.63, 25.65], [-0.1, 13.47, 26.85], [3.48, 10.55, 26.9], [-1.77, 4.36, 27.92], [1.67, 11.99, 28.11], [-0.11, 7.04, 30.26], [-3.52, 5.8, 29.29], [0.19, 10.43, 29.63], [-2.39, 8.68, 44.47], [-2.47, 6.22, 44.46], [-1.27, 11.71, 43.87], [-0.11, 6.73, 43.4], [-4.7, 9.38, 43.34], [3.29, 4.48, 42.8], [-2.44, 7.52, 42.1], [-2.4, 10.18, 42.2], [-1.3, 13.18, 41.71], [2.09, 2.88, 41.09], [-0.19, 8.28, 40.99], [-1.25, 5.97, 40.41], [-2.38, 9.01, 39.88], [-2.42, 11.67, 39.86], [-3.55, 6.73, 39.3], [-4.7, 9.79, 38.72], [2.2, 4.45, 38.69], [-1.26, 7.45, 38.19], [4.4, 5.16, 37.6], [-2.47, 10.56, 37.51], [-3.55, 8.27, 36.92], [2.2, 3.25, 36.43], [-2.42, 5.92, 36.43], [-1.26, 8.98, 35.85], [-2.42, 12.03, 35.22], [-0.1, 6.7, 35.27], [-3.55, 9.71, 34.7], [-2.48, 7.44, 34.18], [2.12, 4.81, 34.06], [-1.28, 10.48, 33.37], [-0.15, 5.53, 33.02], [-0.17, 8.13, 32.95], [-3.55, 11.32, 32.27], [-2.37, 6.38, 31.87], [-2.57, 8.99, 31.81], [-1.19, 12.08, 31.43], [2.19, 8.68, 44.47], [2.1, 6.22, 44.46], [3.3, 11.71, 43.87], [4.47, 6.73, 43.4], [-0.13, 9.38, 43.34], [1.0, 12.5, 42.8], [2.14, 7.52, 42.1], [2.17, 10.18, 42.2], [-3.58, 5.17, 41.71], [-0.2, 10.9, 41.09], [4.38, 8.28, 40.99], [3.32, 5.97, 40.41], [2.19, 9.01, 39.88], [2.15, 11.67, 39.86], [1.02, 6.73, 39.3], [-0.13, 9.79, 38.72], [-0.09, 12.46, 38.69], [3.31, 7.45, 38.19], [2.11, 13.17, 37.6], [2.11, 10.56, 37.51], [1.02, 8.27, 36.92], [-0.1, 11.26, 36.43], [2.15, 5.92, 36.42], [3.31, 8.98, 35.84], [2.15, 12.04, 35.24], [4.48, 6.69, 35.26], [1.01, 9.71, 34.7], [2.08, 7.42, 34.19], [-0.17, 12.79, 34.06], [3.3, 10.49, 33.46], [4.47, 5.59, 32.96], [4.42, 8.15, 33.01], [1.04, 11.22, 32.34], [2.14, 6.36, 31.86], [2.16, 8.96, 31.86], [3.35, 12.04, 31.36], [-0.1, 0.67, 44.47], [-0.18, 14.23, 44.46], [1.01, 3.69, 43.87], [-4.68, 6.73, 43.4], [4.45, 9.38, 43.34], [-1.29, 4.48, 42.8], [-0.15, 15.53, 42.1], [-0.12, 2.16, 42.2], [0.99, 5.17, 41.71], [4.38, 10.9, 41.09], [-4.77, 8.28, 40.99], [1.04, 13.98, 40.41], [-0.09, 0.99, 39.88], [-0.14, 3.66, 39.86], [5.6, 6.73, 39.3], [4.44, 9.79, 38.72], [-2.38, 4.45, 38.69], [-5.84, 7.45, 38.19], [-0.18, 5.16, 37.6], [-0.18, 2.54, 37.51], [5.6, 8.27, 36.92], [-2.39, 3.25, 36.44], [-0.13, 13.93, 36.41], [-5.83, 8.98, 35.84], [-0.13, 4.01, 35.24], [-4.67, 6.7, 35.25], [-1.27, 1.69, 34.74], [-0.19, 15.44, 34.19], [-2.5, 4.83, 34.08], [1.06, 2.49, 33.41], [-4.69, 5.53, 32.89], [-4.75, 8.14, 32.99], [-1.3, 3.22, 32.43], [-0.11, 14.4, 31.84], [-0.21, 0.91, 31.93], [0.97, 4.08, 31.49]], "relaxed_positions_A": [[-3.43, 9.3, 6.81], [-0.0, 6.47, 6.73], [-5.19, 7.83, 8.14], [-1.67, 7.83, 8.14], [-3.43, 11.84, 8.42], [-0.0, 9.4, 9.52], [3.43, 6.61, 9.74], [-0.0, 5.33, 10.69], [-3.43, 10.47, 10.83], [-1.72, 12.02, 12.17], [1.72, 4.01, 12.17], [0.0, 0.0, 12.17], [3.43, 5.49, 13.54], [0.0, 2.64, 13.66], [-3.43, 9.38, 14.7], [0.0, 6.53, 14.82], [-5.15, 8.02, 16.18], [-1.72, 8.02, 16.18], [3.43, 4.01, 16.18], [0.0, 1.48, 17.55], [3.43, 6.65, 17.67], [0.0, 5.37, 18.71], [-3.43, 10.54, 18.83], [-1.72, 12.02, 20.19], [1.72, 4.01, 20.19], [0.0, 0.0, 20.19], [3.43, 5.49, 21.55], [0.0, 2.64, 21.68], [-3.43, 9.38, 22.71], [0.0, 6.53, 22.84], [-5.15, 8.02, 24.2], [-1.72, 8.02, 24.2], [3.43, 4.01, 24.2], [0.0, 1.38, 25.59], [3.43, 6.64, 25.69], [0.1, 5.44, 26.67], [-3.43, 10.31, 26.84], [-1.67, 11.78, 28.08], [1.65, 3.85, 27.96], [-0.01, 15.26, 29.27], [3.35, 4.85, 29.76], [-0.31, 2.75, 29.69], [3.43, 9.3, 6.81], [-0.0, 14.49, 6.73], [1.67, 7.83, 8.14], [5.19, 7.83, 8.14], [3.43, 11.84, 8.42], [-0.0, 1.38, 9.52], [-3.43, 6.61, 9.74], [-0.0, 13.35, 10.69], [3.43, 10.47, 10.83], [-1.72, 4.01, 12.17], [1.72, 12.02, 12.17], [0.0, 8.02, 12.17], [-3.43, 5.49, 13.54], [0.0, 10.66, 13.66], [3.43, 9.38, 14.7], [0.0, 14.55, 14.82], [1.72, 8.02, 16.18], [5.15, 8.02, 16.18], [3.43, 12.02, 16.18], [0.0, 9.5, 17.55], [-3.43, 6.65, 17.67], [0.0, 13.39, 18.71], [3.43, 10.54, 18.83], [-1.72, 4.01, 20.19], [1.72, 12.02, 20.19], [0.0, 8.02, 20.19], [-3.43, 5.49, 21.55], [0.0, 10.66, 21.68], [3.43, 9.38, 22.71], [0.0, 14.55, 22.84], [1.72, 8.02, 24.2], [5.15, 8.02, 24.2], [-3.43, 4.01, 24.2], [-0.0, 9.41, 25.6], [-3.43, 6.62, 25.64], [-0.09, 13.47, 26.87], [3.47, 10.52, 26.88], [-1.78, 4.27, 27.94], [1.67, 11.97, 28.12], [-0.09, 6.99, 30.21], [-3.5, 5.74, 29.29], [0.1, 10.46, 29.64], [-2.4, 8.64, 44.55], [-2.48, 6.18, 44.54], [-1.28, 11.67, 43.95], [-0.12, 6.69, 43.48], [-4.71, 9.34, 43.42], [3.28, 4.44, 42.88], [-2.45, 7.48, 42.18], [-2.41, 10.14, 42.28], [-1.3, 13.14, 41.79], [2.08, 2.84, 41.17], [-0.2, 8.24, 41.07], [-1.26, 5.93, 40.49], [-2.39, 8.97, 39.96], [-2.43, 11.63, 39.94], [-3.56, 6.69, 39.38], [-4.71, 9.75, 38.81], [2.19, 4.41, 38.77], [-1.27, 7.41, 38.28], [4.39, 5.12, 37.69], [-2.47, 10.52, 37.59], [-3.56, 8.23, 37.0], [2.19, 3.23, 36.48], [-2.44, 5.89, 36.49], [-1.27, 8.97, 35.89], [-2.42, 12.03, 35.26], [-0.12, 6.68, 35.3], [-3.55, 9.69, 34.76], [-2.49, 7.44, 34.21], [2.13, 4.84, 34.08], [-1.28, 10.47, 33.42], [-0.15, 5.54, 33.03], [-0.18, 8.14, 32.97], [-3.54, 11.34, 32.3], [-2.34, 6.37, 31.9], [-2.58, 9.01, 31.84], [-1.18, 12.12, 31.49], [2.18, 8.64, 44.55], [2.1, 6.18, 44.54], [3.29, 11.67, 43.95], [4.46, 6.69, 43.48], [-0.13, 9.34, 43.42], [0.99, 12.46, 42.88], [2.13, 7.48, 42.18], [2.16, 10.14, 42.28], [-3.59, 5.13, 41.79], [-0.2, 10.86, 41.17], [4.37, 8.24, 41.07], [3.31, 5.93, 40.49], [2.19, 8.97, 39.96], [2.14, 11.63, 39.94], [1.02, 6.69, 39.38], [-0.14, 9.75, 38.81], [-0.1, 12.42, 38.77], [3.3, 7.41, 38.28], [2.1, 13.13, 37.69], [2.1, 10.52, 37.59], [1.02, 8.23, 37.0], [-0.11, 11.24, 36.49], [2.14, 5.89, 36.48], [3.31, 8.96, 35.9], [2.14, 12.04, 35.29], [4.47, 6.68, 35.27], [1.0, 9.7, 34.74], [2.06, 7.44, 34.22], [-0.18, 12.83, 34.07], [3.3, 10.5, 33.52], [4.46, 5.63, 32.96], [4.41, 8.2, 33.07], [1.04, 11.22, 32.4], [2.14, 6.39, 31.9], [2.19, 8.98, 31.91], [3.34, 12.0, 31.38], [-0.11, 0.63, 44.55], [-0.19, 14.19, 44.54], [1.0, 3.65, 43.95], [-4.69, 6.69, 43.48], [4.44, 9.34, 43.42], [-1.3, 4.44, 42.88], [-0.16, 15.49, 42.18], [-0.13, 2.12, 42.28], [0.98, 5.13, 41.79], [4.37, 10.86, 41.17], [-4.78, 8.24, 41.07], [1.03, 13.94, 40.49], [-0.1, 0.95, 39.96], [-0.14, 3.62, 39.94], [5.59, 6.69, 39.38], [4.44, 9.75, 38.81], [-2.38, 4.41, 38.77], [-5.85, 7.41, 38.28], [-0.19, 5.12, 37.69], [-0.19, 2.5, 37.59], [5.59, 8.23, 37.0], [-2.39, 3.23, 36.5], [-0.14, 13.9, 36.47], [-5.83, 8.97, 35.9], [-0.13, 4.01, 35.28], [-4.68, 6.68, 35.25], [-1.26, 1.69, 34.79], [-0.2, 15.44, 34.23], [-2.51, 4.84, 34.11], [1.06, 2.49, 33.42], [-4.69, 5.56, 32.85], [-4.75, 8.16, 33.02], [-1.31, 3.25, 32.49], [-0.11, 14.43, 31.84], [-0.23, 0.93, 31.95], [0.99, 4.09, 31.52]], "largest_force_eV_per_A": 0.022}, "notes_on_the_results": {"warnings": ["The joined cell has rearranged, moving an atom of Te in Ga₂Te₅ by 2.3 Å, and another search could end elsewhere."]}, "run_times": ["structure search with the learned potential PET-MAD and D3 (192 atoms): 401 s on 16 vCPUs (AMD EPYC).", "r²SCAN+rVV10 potentials and edges of a bulk crystal in our DFT code (7 atoms): 7 s on 16 vCPUs (Intel Xeon).", "HSE06 band edges of a bulk crystal in our DFT code (7 atoms): 8 s on 16 vCPUs (AMD EPYC).", "r²SCAN+rVV10 relaxation of a slab in our DFT code, 7 runs (84 to 192 atoms): 121 to 1,192 s each on 16 vCPUs (Intel Xeon).", "r²SCAN+rVV10 single point of a slab in our DFT code, 3 runs (192 atoms): 256 to 376 s each on 60 vCPUs (AMD EPYC, Intel Xeon).", "r²SCAN+rVV10 single point of a slab in our DFT code, 4 runs (84 to 108 atoms): 118 to 222 s each on 16 vCPUs (Intel Xeon)."]}